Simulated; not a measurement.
{"subject": "Segregation of Re to the Σ5 (310)[001] symmetric tilt boundary of W (bcc)", "series": ["Guests at the Σ5 (310)[001] symmetric tilt boundary of W (bcc), in which the guest changes", "Re at the grain boundaries of W (bcc), in which the boundary changes", "Re at the Σ5 (310)[001] symmetric tilt boundary of bcc metals, in which the host changes"], "method": "Plane-wave PAW r²SCAN, at a cutoff of 420 eV, with no spin–orbit coupling, zero-point energy or entropy. The periodic cell has 130 sites and one guest for every 0.79 nm² of the boundary, 9.4 Å from its images. Its size is fixed, and its second boundary, whose atoms are held, is 13.3 Å away. The learned potential PET-MAD proposed forms at the boundary from 19 starts. r²SCAN relaxed 4 of those forms, mostly the likeliest to be lowest. The perfect crystal, in a cell of 128 sites, was searched likewise. The starts had the guest both on sites and in holes, and an atom that it replaces goes to the perfect crystal. A guest beside a vacancy wasn't tried, and a large one may lie lower there. Relaxations ran to 0.015 eV/Å, looser than the program's default, on 5 k-points with a Gaussian smearing of 0.25 eV. Each energy is a single point on 26 k-points, at a smearing of 0.15 eV, with a search for lower electronic states, extrapolated to no smearing. In those the program solves a few k-points and interpolates to the rest, which isn't its default, and the search's trials take a coarser mesh. The other cells' meshes are about as dense. The other methods are such single points on r²SCAN's lowest structures, scaled to their own volume of W: PBEsol (330 eV, lengths × 0.9952) and RPBE (330 eV, lengths × 1.0091). Neighbours are an element's atoms up to 1.25 times as far as its nearest. A segregation energy is a form's energy less that of the guest's lowest form in the perfect crystal, so a negative one means that the boundary binds it. Whether the guest would dissolve or precipitate isn't tested.", "known_errors": "In our tests on 14 cases in metals, twice the area moved the lowest segregation energy by 0.04 eV on average (6% of the mean size, and at most 0.20 eV), and the change in the work of separation by 0.05 eV on average (5% of the mean size, and at most 0.39 eV). Harder searches on other potentials found a form over 0.05 eV lower, in the bulk or at the boundary, in none of 40 random cases, and on the faces in 1 of 40.", "lab_check": "This sort missed its lab check, of segregation energies in metals. Differences between guests' enthalpies in one metal were off by 0.43 eV, or 139% of their measured size. The median of three of our higher-energy boundaries stood for a polycrystal. Ours is the lowest site's energy at 0 K, while a measurement is made hot, and averages over many sites.", "clean_boundary": {"method": "r²SCAN", "crystal": "bcc", "sigma": 5, "disorientation_deg": 36.87, "energy_J_m2": 2.387, "excess_volume_A": 0.31, "work_of_separation_J_m2": 5.77, "roomiest_hole_radius_A": 2.23, "roomiest_hole_radius_in_the_bulk_A": 1.77, "repeat_in_coincidence_cells": 1, "found_by": "A search of 2,115 trials on interatomic potentials, ranked by the learned PET-MAD, varied the grains' slide, the boundary's number of atoms and its repeat, at the crystal's composition. r²SCAN relaxed the lowest candidates, and this is the lowest of those that ended soundly, or the simplest that ties with it."}, "in_the_perfect_crystal": [{"form": "in place of W", "r²SCAN": {"site_without_the_guest": {"neighbours": "14 W at a mean 2.92 Å", "Voronoi_volume_A3": 15.9}, "guest_to_neighbours_A": {"W": [2.74, 2.74, 2.74, 2.74, 2.74, 2.74, 2.74, 2.74, 3.16, 3.16, 3.16, 3.16, 3.16, 3.16]}, "guest_Voronoi_volume_A3": 15.8, "largest_move_of_the_host_A": 0.01, "guest_Bader_charge_e": -0.71}}], "at_the_boundary": [{"form": "in place of W, 1.2 Å from the plane", "such_places_per_nm2": 12.6, "r²SCAN": {"site_without_the_guest": {"neighbours": "11 W at a mean 2.89 Å", "Voronoi_volume_A3": 16.9}, "guest_to_neighbours_A": {"W": [2.55, 2.65, 2.65, 2.67, 2.68, 2.74, 3.08, 3.08, 3.12, 3.14, 3.19]}, "guest_Voronoi_volume_A3": 16.6, "largest_move_of_the_host_A": 0.05, "guest_Bader_charge_e": -0.64, "segregation_energy_eV": -0.4}}, {"form": "in place of W, 2.1 Å from the plane", "such_places_per_nm2": 12.6, "r²SCAN": {"site_without_the_guest": {"neighbours": "13 W at a mean 2.92 Å", "Voronoi_volume_A3": 16.5}, "guest_to_neighbours_A": {"W": [2.66, 2.67, 2.71, 2.73, 2.74, 2.74, 2.77, 3.03, 3.13, 3.14, 3.16, 3.16, 3.18]}, "guest_Voronoi_volume_A3": 16.2, "largest_move_of_the_host_A": 0.05, "guest_Bader_charge_e": -0.75, "segregation_energy_eV": -0.25}}, {"form": "in place of W, on the plane (the roomiest site)", "such_places_per_nm2": 6.3, "r²SCAN": {"site_without_the_guest": {"neighbours": "14 W at a mean 3.03 Å", "Voronoi_volume_A3": 18.0}, "guest_to_neighbours_A": {"W": [2.66, 2.66, 2.66, 2.66, 3.0, 3.0, 3.09, 3.09, 3.16, 3.16, 3.23, 3.23]}, "guest_Voronoi_volume_A3": 17.8, "largest_move_of_the_host_A": 0.02, "guest_Bader_charge_e": -0.6, "segregation_energy_eV": -0.17}}, {"form": "in place of W, 3.2 Å from the plane (the tightest site)", "such_places_per_nm2": 12.6, "r²SCAN": {"site_without_the_guest": {"neighbours": "13 W at a mean 2.90 Å", "Voronoi_volume_A3": 15.9}, "guest_to_neighbours_A": {"W": [2.65, 2.72, 2.72, 2.73, 2.74, 2.74, 2.75, 2.75, 3.15, 3.15, 3.16, 3.17, 3.19]}, "guest_Voronoi_volume_A3": 15.8, "largest_move_of_the_host_A": 0.02, "guest_Bader_charge_e": -0.7, "segregation_energy_eV": -0.1}}], "lowest_form": {"segregation_energy_eV": {"r²SCAN": -0.4, "PBEsol": -0.39, "RPBE": -0.39}, "agreement": "The methods agree on the sign. In r²SCAN, PBEsol and RPBE the boundary binds the guest. They span 0.01 eV, or 3% of the largest."}, "cohesion": {"method": "The cell is parted at the weakest cut that was found for the clean boundary (others may be as weak) by 13 Å of vacuum, with a dipole correction, and relaxed. The change in the work of separation is the guest's energy on the faces less that in its lowest form at the boundary (Rice and Wang's measure), so a positive one strengthens it and a negative one embrittles it. This is ideal brittle parting, with no plasticity, and it matters only as far as the guest gathers there. r²SCAN relaxed 3 of the potential's forms on the faces.", "lab_check": "This sort passed its lab check, of the sign of a guest's effect on cohesion in metals. Most of those measurements are loose, and the size of the change is unchecked.", "with_the_guest_in_its_lowest_form_on_or_just_under_either_face": {"form": "in place of W, in the outermost plane of a face", "r²SCAN": {"site_without_the_guest": {"neighbours": "8 W at a mean 2.87 Å"}, "guest_to_neighbours_A": {"W": [2.54, 2.55, 2.6, 2.6, 2.91, 3.15, 3.15]}, "largest_move_of_the_host_A": 0.03, "guest_Bader_charge_e": -0.69, "change_in_work_function_eV": 0.04, "segregation_energy_eV": -0.3}, "change_in_work_of_separation_eV_per_guest": {"r²SCAN": 0.1, "PBEsol": 0.11, "RPBE": 0.07}, "at_this_coverage": {"r²SCAN": {"J_m2": 0.02, "percent_of_the_clean_work": 0.3}}, "agreement": "The methods agree on the sign. In r²SCAN, PBEsol and RPBE it raises the work of separation of the boundary. They span 0.04 eV, or 36% of the largest."}, "with_the_guest_left_where_that_cut_finds_it": "the same form"}, "structure": {"about": "The lowest form at the boundary, relaxed in r²SCAN, in Å, from the guest outwards. The boundary is normal to z.", "cell": [[7.922, 5.011, 0.0], [-7.922, 5.011, 0.0], [0.0, 0.0, 26.677]], "atoms": "Re 0.00 0.00 0.00; W -0.68 -0.03 2.46; W 1.55 1.01 -1.90; W 1.52 -2.00 -0.86; W 1.25 2.00 1.26; W -1.61 1.01 -1.88; W -1.63 -2.02 -0.88; W -0.03 -1.01 -2.91; W -1.92 2.04 1.28; W -0.04 2.99 -0.87; W -3.14 -0.01 0.04; W 3.19 -0.01 0.04; W -0.32 -2.98 1.26; W 2.49 -0.03 2.51; W 0.96 -2.03 3.42; W 2.84 -2.98 1.27; W -0.03 2.00 -3.89; W 3.13 -1.01 -2.90; W 3.13 2.99 -0.88; W -0.03 -4.00 -1.89; W -3.20 -1.01 -2.90; W -2.20 -2.02 3.41; W -0.62 2.98 3.41; W -3.86 -0.02 2.50; W 0.95 1.00 4.42; W 4.42 2.03 1.27; W -2.21 1.00 4.42; W 1.56 0.00 -4.89; W -1.61 0.00 -4.89; W 1.55 -3.01 -3.89; W 1.55 4.00 -2.91; W 4.72 1.01 -1.89; W -1.62 -3.01 -3.89; W 4.70 -2.02 -0.88; W 2.54 2.99 3.41; W -4.78 1.01 -1.89; W 3.14 2.00 -3.90; W -3.21 2.00 -3.90; W -0.63 -1.02 5.44; W 4.13 -2.02 3.42; W -0.63 -4.01 4.43; W 2.54 -1.02 5.45; W 4.12 1.00 4.43; W 5.65 -0.02 2.50; W -0.03 -2.01 -5.90; W -6.30 -0.01 0.04; W 6.36 -0.01 0.04; W -3.80 -1.02 5.44; W -0.63 1.99 6.43; W 4.72 0.00 -4.89; W 1.56 3.00 -5.91; W 0.95 3.99 5.44; W -1.61 3.00 -5.91; W -4.78 0.00 -4.89; W -0.03 1.00 -6.90; W 3.14 -2.01 -5.90; W -3.20 -2.01 -5.90; W 6.31 -1.02 -2.90; W -5.38 1.00 4.43; W 0.95 -3.02 6.43; W 2.54 1.99 6.43; W -2.21 -3.02 6.43; W -7.03 -0.01 2.50; W 0.95 -0.01 7.43; W 3.14 1.00 -6.90; W -3.20 1.00 -6.90; W -3.80 1.99 6.43; W -2.22 -0.01 7.43; W 5.71 -1.02 5.44; W 1.56 -1.00 -7.89; W -1.61 -1.00 -7.89; W 1.55 -4.01 -6.90; W 4.12 -0.01 7.43; W -0.63 -2.01 8.44; W -0.03 4.01 -7.89; W 0.95 3.00 8.44; W 2.54 -2.01 8.44; W -5.39 -0.01 7.43; W -2.22 3.00 8.44; W 4.73 -1.00 -7.89; W 1.56 1.99 -8.91; W -1.61 1.99 -8.90; W -4.78 -1.00 -7.89; W 7.89 0.00 -4.89; W -0.03 -3.02 -8.90; W 6.31 1.00 -6.90; W -3.80 -2.01 8.44; W -0.63 1.00 9.44; W 2.54 1.00 9.44; W 3.14 -3.02 -8.90; W -0.03 0.00 -9.92; W -3.80 1.00 9.44; W 4.73 1.99 -8.90; W 0.95 -4.02 9.44; W 3.14 0.00 -9.92; W 7.29 -0.01 7.43; W -3.20 0.00 -9.92; W 0.95 -1.00 10.43; W -2.22 -1.00 10.43; W 5.70 1.00 9.44; W -1.54 -2.00 -10.84; W 1.63 -2.00 -10.84; W -0.64 4.01 10.43; W 0.04 3.01 -10.84; W 4.12 -1.00 10.43; W 0.95 1.99 11.44; W -3.13 3.01 -10.84; W 6.30 0.00 -9.92; W -5.39 -1.00 10.43; W -6.37 0.00 -9.92; W -2.22 1.99 11.44; W -0.64 -3.02 11.44; W -4.71 -2.00 -10.84; W 2.53 -3.02 11.44; W 1.25 0.97 -12.07; W -1.91 0.97 -12.07; W 4.12 1.99 11.44; W -0.63 0.00 12.46; W 2.54 0.00 12.46; W -0.33 -4.05 -12.07; W 4.42 0.97 -12.07; W -3.80 0.00 12.46; W -5.08 0.97 -12.07; W 0.88 -2.00 -13.30; W -2.29 -2.00 -13.30; W -0.70 3.01 -13.30; W 5.71 0.00 12.46; W 2.47 3.01 -13.30; W 4.05 -2.00 -13.30; W -6.97 0.00 12.46"}, "run_times": ["relaxations with the learned potential PET-MAD, which propose the guest's sites, 3 runs (128 to 130 atoms): 61 to 87 s each on 16 vCPUs (AMD EPYC, Intel Xeon).", "r²SCAN relaxation, 15 runs (128 to 131 atoms): 121 to 1,606 s each on 8 vCPUs (AMD EPYC, Intel Xeon).", "r²SCAN single point, with a search for lower electronic states, in the DFT code, 6 runs (128 to 130 atoms): 279 to 1,896 s each on 16 vCPUs (AMD EPYC, Intel Xeon).", "r²SCAN single point, with a search for lower electronic states, in the DFT code (128 atoms): 41 s on one H200.", "PBEsol stresses of the perfect crystal, for its lattice, in the DFT code (1 atoms): 4 s on 16 vCPUs (AMD EPYC).", "PBEsol single point, with a search for lower electronic states, in the DFT code, 4 runs (128 to 130 atoms): 81 to 730 s each on 16 vCPUs (AMD EPYC, Intel Xeon).", "RPBE stresses of the perfect crystal, for its lattice, in the DFT code (1 atoms): 5 s on 16 vCPUs (AMD EPYC).", "RPBE single point, with a search for lower electronic states, in the DFT code, 4 runs (128 to 130 atoms): 82 to 341 s each on 16 vCPUs (AMD EPYC, Intel Xeon).", "r²SCAN single point, with a search for lower electronic states, in the DFT code, 3 runs (130 to 131 atoms): 65 to 68 s each on one H100.", "PBEsol single point, with a search for lower electronic states, in the DFT code, 2 runs (130 atoms): 25 to 26 s each on one H100.", "RPBE single point, with a search for lower electronic states, in the DFT code, 2 runs (130 atoms): 26 to 39 s each on one H100."]}